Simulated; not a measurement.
{"reaction": "Mo(acac)3 + AlH3 → MoH(acac)2 + AlH2(acac)", "what": "Exchange of ligands in the gas: acac on Mo changes places with H on the Al of AlH3.", "abbreviations": {"acac": "acetylacetonate, C5H7O2"}, "about": "One reaction of two uncharged molecules in the gas. The first is a precursor for atomic layer or chemical vapour deposition, a fragment of one or the product of its earlier exchanges, and the other a co-reactant, etchant, by-product or radical that it may meet. Such reactions run where doses overlap, and are only analogues of those on a surface. The reaction was listed by rule, so the same pair may react faster in another way, and its molecules may never have been made. Each is taken as a monomer, though some, such as BH3 and many of Al's, dimerise. Formulas show which atoms are joined, and no multiple bonds.", "method": {"program": "PySCF 2.15.1, in Gaussian basis sets with density fitting. Elements beyond Kr have scalar-relativistic core potentials, and lighter ones no relativity.", "search": "The learned potential OrbMol-v2 searched each molecule's shapes, conformers and spins. It sought the path from random guesses with the bonds half made, and by drawing the free molecules together, and followed each saddle down on both sides. Isomers of one complex are taken to interconvert freely.", "structures": "The lowest few forms of each molecule and the lowest path's saddles were relaxed in ωB97X-D3(BJ), in def2-TZVP with def2-SVP on C and H. So were that path's intermediates, and the reactants' complex and the deepest one where the potential binds them by over 34 kJ/mol, in one whole spin. That functional also gave the harmonic vibrations (by finite differences), the dipoles, the Mayer bond orders and the Hirshfeld charges, whose free atoms are spherical, spin-restricted Hartree–Fock ones. A structure that is marked as repeated is ωB97X-V's instead, as are its vibrations.", "energies": "Single points on those structures in def2-TZVPD, with no counterpoise correction. ωB97M-V is the main method, and each molecule has the spin that is lowest in it. Open shells are unrestricted, and so is a singlet saddle, pair's complex or molecule with a partly filled d shell, where ωB97X-D3(BJ) finds that lower. Those states were tested for stability only in that functional, from which the others start. The d⁰ molecules of Cr, Ru and Os were tested too, unless a doubt says otherwise, but are taken as open shells only where all four functionals prefer that by 8 kJ/mol or more, since exact exchange favours it. Other singlet molecules are restricted and untested. r²SCAN has no exact exchange, and usually puts barriers too low. Spin–orbit coupling is left out, but for the levels of free O, OH and halogen atoms, which are from separate first-order PBE0 runs in our DFT code.", "thermal_terms": "Ideal gases at 1 bar, of rigid rotors with unscaled harmonic vibrations, each in one conformer. The entropy of modes under about 100 cm⁻¹ is damped by Grimme's formula. All the methods share these terms.", "rates": "Transition-state theory from the free reactants over each saddle, with Eckart's tunnelling. That is in series with their meeting, as hard spheres 5 Å across, and with the products' parting, by detailed balance with such a meeting (or for a single product, with its falling apart at kT/h). They're forward rates, in the limit of high pressure, with any complex in a steady state. An error of 10 kJ/mol changes one eightfold at 300 °C. The shared entropies' error can be tenfold too, and isn't in the spread."}, "known_errors": ["Against measurements on small molecules, ωB97M-V missed three of our five marks. Its reaction enthalpies are off by 7 kJ/mol on average (8%) in 27 cases with no transition metal, which passed, and by 20 (24%) in 14 with one, which missed. Its 16 rates of abstraction are off threefold on average, which passed. Its 12 other rates are off twentyfold, and their changes between like cases by 106%, which missed. The worst are its only two of transition metals: Ti(NMe2)4 with NH3 is ten million times too slow, for no known reason, and Fe(CO)4 with H2, which changes spin, 20,000 times too fast. Its 20 activation energies are off by 7 kJ/mol (42%), which missed. In that order CCSD(T), which lacks that Ti case, is off by 6%, 16%, elevenfold, eightfold and 21%. Four more cases have no calculated rate. Nearly all the rates are of silanes and germanes, and none is of Mo, W, Ru, Rh or Ir, nor of an exchange between centres, a silylation, an addition to an oxo or a transfer of O.", "In 47 random cases with a rate, most of them small, a separate search from other random starts gave one over ten times higher in 1 (2%), by 300,000 times, and over ten times lower in 2.", "DFT refines only the potential's lowest saddle for a stage, unless that fails. "], "molecules": {"Mo(acac)3": {"spin": "quartet", "reacting_bonds": ["Mo–O 2.08 Å, order 0.48; summed over that group's 2 donor atoms, 0.97"], "charges_e": ["Mo +0.62"], "dipole_D": 0.01, "symmetry_number": 6}, "AlH3": {"spin": "singlet", "reacting_bonds": ["Al–H 1.59 Å, order 0.95"], "charges_e": ["Al +0.49"], "dipole_D": 0.0, "symmetry_number": 6}, "MoH(acac)2": {"spin": "quartet", "reacting_bonds": ["Mo–H 1.68 Å, order 0.99"], "charges_e": ["Mo +0.54"], "dipole_D": 1.78, "symmetry_number": 2}, "AlH2(acac)": {"spin": "singlet", "reacting_bonds": ["Al–O 1.84 Å, order 0.69; summed over that group's 2 donor atoms, 1.38"], "charges_e": ["Al +0.41"], "dipole_D": 5.37, "symmetry_number": 2}}, "reaction_enthalpy_at_298_K_kJ_mol": {"ωB97M-V": -63.0, "PW6B95-D3(BJ)": -72.5, "PBE0-D3(BJ)": -71.0, "r²SCAN-D4": -62.8, "range": "9.7 kJ/mol, 14% of their mean size", "signs": "agree"}, "of_which_zero_point_kJ_mol": 6.6, "reaction_entropy_at_298_K_J_mol_K": 35.9, "ωB97M-V_reaction_free_energy_at_1_bar_kJ_mol": {"100 °C": -77.1, "200 °C": -81.6, "300 °C": -86.3, "400 °C": -91.1}, "paths": [{"whole_spin": "quartet", "tries": 264, "path": "The lowest found. A lower one may exist.", "stages": [{"saddle_between": "the reactants' complex and an intermediate with both the old and the new bonds, by descents on the potential, whose saddle is like this one", "imaginary_mode_cm-1": "163i", "enthalpy_over_the_free_reactants_at_298_K_kJ_mol": {"ωB97M-V": -69.9, "PW6B95-D3(BJ)": -74.4, "PBE0-D3(BJ)": -68.7, "r²SCAN-D4": -73.0, "range": "5.7 kJ/mol, 8% of their mean size", "signs": "agree"}, "of_which_zero_point_kJ_mol": 10.3, "entropy_at_298_K_J_mol_K": -155.1, "parting": ["Mo–O 2.12 Å, order 0.40; summed over that group's 2 donor atoms, 0.54", "Al–H 1.62 Å, order 0.76"], "forming": ["Mo–H 2.32 Å, order 0.22", "Al–O 1.86 Å, order 0.56"], "other_bonds_between_the_two": ["Mo–Al 3.22 Å, order 0.17"], "charge_on_the_first_reactants_atoms_e": 0.27, "spin_on_them": 2.92}, {"saddle_between": "an intermediate with both the old and the new bonds and the products' complex, by descents in DFT", "imaginary_mode_cm-1": "108i", "enthalpy_over_the_free_reactants_at_298_K_kJ_mol": {"ωB97M-V": -64.1, "PW6B95-D3(BJ)": -74.5, "PBE0-D3(BJ)": -70.7, "r²SCAN-D4": -63.2, "range": "11.3 kJ/mol, 17% of their mean size", "signs": "agree"}, "of_which_zero_point_kJ_mol": 11.8, "entropy_at_298_K_J_mol_K": -155.5, "parting": ["Mo–O 2.64 Å, order 0.06", "Al–H 2.09 Å, order 0.18"], "forming": ["Mo–H 1.71 Å, order 0.79", "Al–O 1.85 Å, order 0.61; summed over that group's 2 donor atoms, 1.20"], "other_bonds_between_the_two": ["Mo–Al 3.21 Å, order 0.18"], "charge_on_the_first_reactants_atoms_e": 0.17, "spin_on_them": 2.96, "structure_Å": "Mo 0.00 0.00 0.00; C 2.74 0.97 -3.25; H 2.53 2.05 -3.30; H 2.11 0.48 -4.01; H 3.79 0.78 -3.48; C 2.32 0.43 -1.91; O 1.18 0.81 -1.51; C 3.19 -0.42 -1.20; H 4.15 -0.65 -1.65; C 2.93 -0.93 0.08; C 3.99 -1.75 0.78; H 4.15 -1.35 1.79; H 3.62 -2.78 0.89; H 4.94 -1.78 0.23; O 1.85 -0.77 0.74; C 0.49 -6.34 -2.61; H -0.46 -6.65 -3.09; H 1.22 -6.19 -3.42; H 0.84 -7.12 -1.93; C 0.26 -5.02 -1.92; O -0.12 -4.06 -2.65; C 0.47 -4.91 -0.52; H 0.77 -5.80 0.04; C 0.32 -3.70 0.16; C 0.54 -3.61 1.64; H -0.42 -3.34 2.11; H 0.92 -4.55 2.07; H 1.22 -2.78 1.85; O -0.01 -2.61 -0.43; C -2.99 3.14 0.38; H -3.88 3.28 1.00; H -2.30 3.98 0.53; H -3.28 3.13 -0.68; C -2.26 1.85 0.70; O -1.19 1.67 0.04; C -2.78 0.97 1.66; H -3.72 1.26 2.15; C -2.16 -0.21 2.10; C -2.80 -1.02 3.21; H -2.07 -1.16 4.02; H -3.05 -2.02 2.81; H -3.71 -0.55 3.61; O -1.07 -0.68 1.65; Al -0.65 -2.31 -2.14; H -1.16 -0.54 -1.14; H 0.34 -1.45 -3.04; H -2.23 -2.41 -2.30"}], "lowest_complexes_found": [{"what": "an intermediate with both the old and the new bonds", "enthalpy_over_the_free_reactants_at_298_K_kJ_mol": {"ωB97M-V": -123.4, "PW6B95-D3(BJ)": -128.7, "PBE0-D3(BJ)": -124.4, "r²SCAN-D4": -123.2, "range": "5.5 kJ/mol, 4% of their mean size", "signs": "agree"}, "entropy_at_298_K_J_mol_K": -152.3, "parting": ["Mo–O 2.16 Å, order 0.19", "Al–H 1.86 Å, order 0.32"], "forming": ["Mo–H 1.79 Å, order 0.63", "Al–O 1.93 Å, order 0.48; summed over that group's 2 donor atoms, 1.00"], "other_bonds_between_the_two": ["Mo–Al 2.99 Å, order 0.23"], "charge_on_the_first_reactants_atoms_e": 0.23, "spin_on_them": 2.95}, {"what": "the reactants' complex", "enthalpy_over_the_free_reactants_at_298_K_kJ_mol": {"ωB97M-V": -96.4, "PW6B95-D3(BJ)": -97.5, "PBE0-D3(BJ)": -92.8, "r²SCAN-D4": -93.3, "range": "4.7 kJ/mol, 5% of their mean size", "signs": "agree"}, "entropy_at_298_K_J_mol_K": -150.5, "parting": ["Mo–O 2.10 Å, order 0.44; summed over that group's 2 donor atoms, 0.70", "Al–H 1.59 Å, order 0.94"], "forming": ["Mo–H 3.39 Å, order 0.00", "Al–O 1.97 Å, order 0.44"], "charge_on_the_first_reactants_atoms_e": 0.34, "spin_on_them": 2.98}]}], "rates": {"°C": [100, 200, 300, 400], "log10_rate_constant_cm3_per_molecule_and_s": {"ωB97M-V": [-9.4, -9.3, -9.4, -9.6], "PW6B95-D3(BJ)": [-9.4, -9.3, -9.3, -9.4], "PBE0-D3(BJ)": [-9.4, -9.3, -9.3, -9.5], "r²SCAN-D4": [-9.4, -9.3, -9.4, -9.6], "range": [0.0, 0.0, 0.1, 0.2]}, "ωB97M-V_log10_chance_per_collision": [0.0, 0.0, -0.1, -0.3], "ωB97M-V_limited_at_300_°C_by": "the reactants' meeting, so this is only a ceiling, and the need to line up can make the real rate far lower", "ωB97M-V_tunnelling_factor_at_the_highest_saddle": [1.0, 1.0, 1.0, 1.0]}, "doubts": ["Some of these results are doubtful; see the notes after them."], "notes_on_the_results": {"doubts": ["Its highest saddle lies below the free reactants in electronic energy, where transition-state theory overstates the rate. No barrier was sought on the way into the complex before it."]}, "run_times": ["search over shapes, conformers and spins, with the learned potential OrbMol-v2, 2 runs (30 to 43 atoms): 139 to 187 s each on 16 vCPUs (Intel Xeon).", "ωB97X-D3(BJ) relaxations and vibrations, and single points in four functionals, in PySCF (43 atoms): 56,734 s on 32 vCPUs (AMD EPYC).", "search over shapes, conformers and spins, with the learned potential OrbMol-v2, 2 runs (4 to 17 atoms): 13 to 36 s each on 4 vCPUs (Intel Xeon).", "ωB97X-D3(BJ) relaxations and vibrations, and single points in four functionals, in PySCF (4 atoms): 15 s on 4 vCPUs (AMD EPYC).", "ωB97X-D3(BJ) relaxations and vibrations, and single points in four functionals, in PySCF (30 atoms): 11,103 s on 16 vCPUs (AMD EPYC).", "ωB97X-D3(BJ) relaxations and vibrations, and single points in four functionals, in PySCF (17 atoms): 460 s on 8 vCPUs (AMD EPYC).", "search for a reaction's path, with the learned potential OrbMol-v2 (47 atoms): 6,273 s on 16 vCPUs (AMD EPYC).", "ωB97X-D3(BJ) saddle search and vibrations, and single points in four functionals, in PySCF, 2 runs (47 atoms): 40,792 to 41,590 s each on 32 vCPUs (AMD EPYC).", "ωB97X-D3(BJ) relaxation of a complex, its vibrations, and single points in four functionals, in PySCF, 3 runs (47 atoms): 30,928 to 41,669 s each on 32 vCPUs (AMD EPYC, Intel Xeon).", "ωB97X-V relaxation of a complex, its vibrations, and single points in four functionals, in PySCF (47 atoms): 49,409 s on 32 vCPUs (AMD EPYC).", "search for a reaction's path, with the learned potential OrbMol-v2 (47 atoms): 4,376 s on 32 vCPUs (AMD EPYC)."]}